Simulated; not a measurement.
{"formula": "Y3Hf3Rh9Si2", "space_group": "P-62m", "property": "orbital make-up of the electronic states", "method": {"name": "r²SCAN, with Löwdin's projections of the states", "program": "our DFT code", "known_error": "In our tests on 61 crystals, our DFT code and VASP agreed within 0.05 eV on a centre and 1 point on a share nine times in ten, but another choice of orbitals often changes a share by 10 to 60% of itself, and typically moves a centre by 0.1 eV, or by 0.3 for an early metal's d and 0.7 for a metal's p."}, "notes": ["Our DFT code projects the states on free atoms' orbitals, made orthogonal by Löwdin's method, and our own script averages over energy, so counts and shares are approximate.", "A shell's centre is the mean energy of the middle 80% of its filled states, over all its element's atoms, and its marks are the means around their 10% and 90% points. Its count includes its share of the bonds, so a formally empty shell has one too.", "Energies are from the Fermi level, and states are counted down to −12 eV, or −17 for Y 4d, Hf 5d and Si 3p. A shell may have gaps between its marks, so its centre is a mean and needn't be a level. Weight in a distant band can pull a mark far out, and the centre too.", "Densities of states are of both spins, and are converged to about 5%, except beside narrow peaks and in dips. Those at the Fermi level are averaged over about 0.1 eV, so beside a steep edge they take in its tail.", "The rest of the states lies in shells that aren't named, such as most elements' outer s, or in no orbital, as between the atoms. Most metals' empty p shells aren't projected on, so their neighbours' counts and shares take in part of that weight.", "The d shell of Y is wide enough to take in part of the neighbours' states, so its weight in the filled states and at the Fermi level can be too high.", "These states are calculated without spin–orbit coupling, which would split Hf 5d."], "values": {"filled_shells": {"Y 4d": {"electrons_per_atom": 2.0, "centre_eV": -2.72, "lower_mark_eV": -5.5, "upper_mark_eV": -0.7}, "Hf 5d": {"electrons_per_atom": 2.8, "centre_eV": -2.91, "lower_mark_eV": -4.7, "upper_mark_eV": -0.8}, "Rh 4d": {"electrons_per_atom": 8.4, "centre_eV": -2.94, "lower_mark_eV": -4.7, "upper_mark_eV": -1.4}, "Si 3p": {"electrons_per_atom": 2.7, "centre_eV": -4.47, "lower_mark_eV": -6.1, "upper_mark_eV": -1.3}}, "states_at_the_fermi_level_per_eV_per_atom": 0.25, "mean_states_per_eV_per_atom_in_ranges_from_the_fermi_level": {"−1.5 to 0 eV": 0.56, "−0.3 to 0 eV": 0.31, "0 to 0.3 eV": 0.27, "0 to 1.5 eV": 0.58}, "shares_at_the_fermi_level_percent": {"Rh 4d": 40, "Y 4d": 15, "Hf 5d": 13, "Si 3p": 8, "the rest": 24}, "states_at_the_fermi_level_per_eV_per_atom_of_its_element": {"Y 4d": 0.2, "Hf 5d": 0.18, "Rh 4d": 0.19, "Si 3p": 0.17}}, "structure": {"cell": {"a": 9.847, "c": 3.462}, "sites": [["Y", "3f", 0.4096, 0, 0], ["Hf", "3f", 0.7688, 0, 0], ["Rh", "3g", 0.1632, 0, 0.5], ["Rh", "6k", 0.186, 0.705, 0.5], ["Si", "2c", "1/3", "2/3", 0]], "relaxed_in": "r²SCAN", "starting_structure": "a guess, made by putting other elements into another crystal's structure, and relaxing or resizing it with learned potentials"}, "ground_state": {"method": "r²SCAN", "program": "our DFT code", "energy_above_hull_meV_per_atom": 0, "magnetic_order": "none"}, "notes_on_the_results": {"notes": ["Within 1.5 eV of the Fermi level the density of states, per eV and atom and averaged over about 0.1 eV, is highest (1.30) at the lower end of that range. Within 1.5 eV of the Fermi level it is lowest (0.25) at the Fermi level."]}, "run_times": {"this_property": ["Our DFT code, r²SCAN single point with density of states (17 atoms, 160 k-points, 1,216-point k-mesh for the density of states): 65 s on 16 vCPUs (AMD EPYC)."]}}